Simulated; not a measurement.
{"series": "Grain boundaries in C (diamond): symmetric tilt about [1-10]", "what_changes": "the tilt angle, which is 0° on (001)", "about": "These values are gathered from the members' own records, and the series may have further members that aren't given here. A pair of members is compared in the methods that have both. The methods disagree on it if two put it in opposite orders, each by more than any stated margin, and it's otherwise too close to tell if one is within that margin. Signs are counted likewise. A percentage is null where the mean size is within the margin. Agreement between methods doesn't show that they're right.", "quantities": [{"quantity": "the boundary's energy, in J/m²"}, {"quantity": "the work of separation, in J/m²"}, {"quantity": "the excess volume, in Å³/Å²", "methods_and_checks": ["DFT at 0 K in the DFT code, on the lowest form that a search with potentials found, but for any that was set aside. r²SCAN relaxed it, and HSE06 and PBEsol are single points, scaled to their own bulk volumes. The parted faces keep the boundary's repeat, with no larger reconstruction, and may keep part of the boundary. A larger repeat or a further search may find a weaker cut. Our energies of semiconductors' boundaries have no lab check, as we found no usable measurement in Si or Ge."], "members": [{"member": "17.9°, Σ83 (119)[1-10] symmetric tilt boundary", "note": "Few or none of the search's random starts led straight to this form, so a lower one may well exist.", "r²SCAN": 0.17}, {"member": "22.8°, Σ51 (117)[1-10] symmetric tilt boundary", "note": "Few or none of the search's random starts led straight to this form, so a lower one may well exist.", "r²SCAN": 0.28}, {"member": "31.6°, Σ27 (115)[1-10] symmetric tilt boundary", "note": "Few or none of the search's random starts led straight to this form, so a lower one may well exist.", "r²SCAN": 0.42}, {"member": "38.9°, Σ9 (114)[1-10] symmetric tilt boundary", "note": "Few or none of the search's random starts led straight to this form, so a lower one may well exist.", "r²SCAN": 0.3}, {"member": "50.5°, Σ11 (113)[1-10] symmetric tilt boundary", "r²SCAN": 0.4}, {"member": "62.4°, Σ67 (337)[1-10] symmetric tilt boundary", "note": "Few or none of the search's random starts led straight to this form, so a lower one may well exist.", "r²SCAN": 0.36}, {"member": "80.6°, Σ43 (335)[1-10] symmetric tilt boundary", "r²SCAN": 0.24}, {"member": "86.6°, Σ17 (223)[1-10] symmetric tilt boundary", "note": "Few or none of the search's random starts led straight to this form, so a lower one may well exist.", "r²SCAN": 0.26}, {"member": "90.6°, Σ99 (557)[1-10] symmetric tilt boundary", "note": "Few or none of the search's random starts led straight to this form, so a lower one may well exist.", "r²SCAN": 0.24}, {"member": "109.5°, Σ3 (111)[1-10] symmetric tilt boundary", "note": "In its relaxed cleaved cell, one layer has come away from a face as a graphene sheet, and the work of separation includes that change. On average its cut runs about 2 Å to one side of the boundary's plane, so one face may keep most or all of the boundary.", "r²SCAN": 0.03}, {"member": "129.5°, Σ11 (332)[1-10] symmetric tilt boundary", "note": "With all its atoms free, the cleaved cell's thin grains or its second boundary changed, and r²SCAN's work of separation was 6.18 J/m². So the half of it around that boundary was held, which can leave the work a few per cent high.", "r²SCAN": 0.15}, {"member": "134.0°, Σ59 (553)[1-10] symmetric tilt boundary", "note": "With all its atoms free, the cleaved cell's thin grains or its second boundary changed, and r²SCAN's work of separation was 6.28 J/m². So the half of it around that boundary was held, which can leave the work a few per cent high. ", "r²SCAN": 0.16}, {"member": "141.1°, Σ9 (221)[1-10] symmetric tilt boundary", "note": "On average its cut runs about 2 Å to one side of the boundary's plane, so one face may keep most or all of the boundary.", "r²SCAN": 0.07}, {"member": "153.5°, Σ19 (331)[1-10] symmetric tilt boundary", "r²SCAN": 0.06}, {"member": "163.9°, Σ51 (551)[1-10] symmetric tilt boundary", "r²SCAN": 0.06}, {"member": "168.5°, Σ99 (771)[1-10] symmetric tilt boundary", "note": "Few or none of the search's random starts led straight to this form, so a lower one may well exist. With all its atoms free, the cleaved cell's thin grains or its second boundary changed, and r²SCAN's work of separation was 6.63 J/m². So the half of it around that boundary was held, which can leave the work a few per cent high.", "r²SCAN": 0.05}]}]}